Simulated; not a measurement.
{"series": "Paramagnetic pairs with C on a site of O in monoclinic ZrO₂, at the charge +1", "what_changes": "its partner (a small v is a vacancy)", "about": "These values are gathered from the members' own records, and the series may have further members that aren't given here. A pair of members is compared in the methods that have both. The methods disagree on it if two put it in opposite orders, each by more than any stated margin, and it's otherwise too close to tell if one is within that margin. Signs are counted likewise. A percentage is null where the mean size is within the margin. Agreement between methods doesn't show that they're right.", "quantities": [{"quantity": "the principal hyperfine coupling of ¹⁷O, for the shell and along the axis where it's largest in HSE06, in MHz", "methods_and_checks": ["These are calculated by DFT in VASP, in HSE06, a dielectric-dependent PBE0, r²SCAN and PBEsol, all at HSE06's static structure, with no spin–orbit coupling. Even in the hybrids, a small isotropic part can be off by tens of per cent or more for that reason, as each record's tests on radicals show. Each cell has one k-point. For the same spin density a coupling goes as 1/S. Against measured couplings, HSE06's median error in size was 7% for nuclei other than transition-metal guests' own, which passed our check, and 39% for those, which missed it: d³ and d⁵ ions were too small, and the d⁷ and d⁸ ions of Co, Ni and Cu too large."], "members": [{"member": "C_O, S = 1/2", "note": "on site 2 of O's 2 kinds (3 Zr at a mean 2.09 Å in the crystal) and site 2 of O's 2 kinds (3 Zr at a mean 2.09 Å in the crystal); a small coupling of Zr is rough; the PAW file's error in its metal's a is large", "HSE06": -10.5, "DD-PBE0": -10.5, "r²SCAN": -12.3, "PBEsol": -9.88}, {"member": "Ge_Zr, S = 1/2", "note": "on site 1 of O's 2 kinds (4 Zr at a mean 2.21 Å in the crystal); a small coupling of Zr is rough; never the lowest charge", "HSE06": -58.6, "DD-PBE0": -57.5, "r²SCAN": -69.1, "PBEsol": -51.1}, {"member": "Hf_Zr, S = 1/2", "note": "on site 2 of O's 2 kinds (3 Zr at a mean 2.09 Å in the crystal); a small coupling of Zr is rough", "DD-PBE0": -34.0, "r²SCAN": -44.2, "PBEsol": -29.6}, {"member": "Mg_Zr, S = 1/2", "note": "on site 2 of O's 2 kinds (3 Zr at a mean 2.09 Å in the crystal); a small coupling of Zr is rough; never the lowest charge", "HSE06": -59.5, "DD-PBE0": -58.4, "r²SCAN": -68.3, "PBEsol": -51.5}, {"member": "Sc_Zr, S = 1", "note": "on site 2 of O's 2 kinds (3 Zr at a mean 2.09 Å in the crystal); a small coupling of Zr is rough", "HSE06": -32.5, "DD-PBE0": -31.1, "r²SCAN": -42.1, "PBEsol": -23.1}, {"member": "Si_Zr, S = 1/2", "note": "on site 1 of O's 2 kinds (4 Zr at a mean 2.21 Å in the crystal); a small coupling of Zr is rough; never the lowest charge", "HSE06": -53.5, "DD-PBE0": -52.5, "r²SCAN": -64.4, "PBEsol": -47.0}, {"member": "Sr_Zr, S = 1/2", "note": "on site 2 of O's 2 kinds (3 Zr at a mean 2.09 Å in the crystal); a small coupling of Zr is rough; never the lowest charge", "HSE06": -49.9, "DD-PBE0": -48.6, "r²SCAN": -54.5, "PBEsol": -40.5}, {"member": "Ti_Zr, S = 1/2", "note": "on site 2 of O's 2 kinds (3 Zr at a mean 2.09 Å in the crystal); a small coupling of Zr is rough; the PAW file's error in its metal's a is large; never the lowest charge", "HSE06": -54.2, "DD-PBE0": -52.9, "r²SCAN": -61.3, "PBEsol": -45.0}, {"member": "v_O, S = 1/2", "note": "on site 1 of O's 2 kinds (4 Zr at a mean 2.21 Å in the crystal) and site 2 of O's 2 kinds (3 Zr at a mean 2.09 Å in the crystal); a small coupling of Zr is rough; never the lowest charge", "HSE06": -46.7, "DD-PBE0": -46.4, "r²SCAN": -51.0, "PBEsol": -45.4}]}, {"quantity": "the principal hyperfine coupling of ⁹¹Zr, for the shell and along the axis where it's largest in HSE06, in MHz", "methods_and_checks": ["These are calculated by DFT in VASP, in HSE06, a dielectric-dependent PBE0, r²SCAN and PBEsol, all at HSE06's static structure, with no spin–orbit coupling. Even in the hybrids, a small isotropic part can be off by tens of per cent or more for that reason, as each record's tests on radicals show. Each cell has one k-point. For the same spin density a coupling goes as 1/S. Against measured couplings, HSE06's median error in size was 7% for nuclei other than transition-metal guests' own, which passed our check, and 39% for those, which missed it: d³ and d⁵ ions were too small, and the d⁷ and d⁸ ions of Co, Ni and Cu too large."], "members": [{"member": "C_O, S = 1/2", "note": "on site 2 of O's 2 kinds (3 Zr at a mean 2.09 Å in the crystal) and site 2 of O's 2 kinds (3 Zr at a mean 2.09 Å in the crystal); a small coupling of Zr is rough; the PAW file's error in its metal's a is large", "HSE06": 57.1, "DD-PBE0": 58.1, "r²SCAN": 41.0, "PBEsol": 48.7}, {"member": "Ge_Zr, S = 1/2", "note": "on site 1 of O's 2 kinds (4 Zr at a mean 2.21 Å in the crystal); a small coupling of Zr is rough; never the lowest charge", "HSE06": -10.8, "DD-PBE0": -11.0, "r²SCAN": -10.7, "PBEsol": -12.7}, {"member": "Hf_Zr, S = 1/2", "note": "on site 2 of O's 2 kinds (3 Zr at a mean 2.09 Å in the crystal); a small coupling of Zr is rough", "HSE06": -20.6, "DD-PBE0": -20.9, "r²SCAN": -19.4, "PBEsol": -23.2}, {"member": "Mg_Zr, S = 1/2", "note": "on site 2 of O's 2 kinds (3 Zr at a mean 2.09 Å in the crystal); a small coupling of Zr is rough; never the lowest charge", "HSE06": -32.5, "DD-PBE0": -31.7, "r²SCAN": -29.4, "PBEsol": -34.2}, {"member": "Sc_Zr, S = 1", "note": "on site 2 of O's 2 kinds (3 Zr at a mean 2.09 Å in the crystal); a small coupling of Zr is rough", "HSE06": -47.9, "DD-PBE0": -47.4, "r²SCAN": -42.5, "PBEsol": -46.0}, {"member": "Si_Zr, S = 1/2", "note": "on site 1 of O's 2 kinds (4 Zr at a mean 2.21 Å in the crystal); a small coupling of Zr is rough; never the lowest charge", "HSE06": -12.1, "DD-PBE0": -11.9, "r²SCAN": -11.5, "PBEsol": -14.1}, {"member": "Sr_Zr, S = 1/2", "note": "on site 2 of O's 2 kinds (3 Zr at a mean 2.09 Å in the crystal); a small coupling of Zr is rough; never the lowest charge", "HSE06": -37.4, "DD-PBE0": -35.9, "PBEsol": -36.5}, {"member": "Ti_Zr, S = 1/2", "note": "on site 2 of O's 2 kinds (3 Zr at a mean 2.09 Å in the crystal); a small coupling of Zr is rough; the PAW file's error in its metal's a is large; never the lowest charge", "HSE06": -17.9, "DD-PBE0": -16.7, "r²SCAN": -12.0, "PBEsol": -14.2}, {"member": "v_O, S = 1/2", "note": "on site 1 of O's 2 kinds (4 Zr at a mean 2.21 Å in the crystal) and site 2 of O's 2 kinds (3 Zr at a mean 2.09 Å in the crystal); a small coupling of Zr is rough; never the lowest charge", "HSE06": -79.6, "DD-PBE0": -77.0, "r²SCAN": -75.2, "PBEsol": -63.2}]}]}